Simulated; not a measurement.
{"formula": "La3Ni2Ge3", "space_group": "Cmcm", "property": "Bader charges", "method": {"name": "r²SCAN, with Bader's analysis of the density", "program": "our DFT code", "known_error": "In our tests on over 100 crystals, our DFT code's and VASP's mean charges of an element differed by 0.01 e in the median, and by about 0.3 e at most, in perchlorates, where our DFT code's match a calculation with all the electrons."}, "notes": ["Sites are numbered by element in the order of the structure's list, and are given only where an element's atoms differ by 0.05 e or more.", "A Bader charge is not an oxidation state: in a salt it's usually smaller, and in an alloy it also counts how the atoms share the space.", "Our own script averages the atoms' charges, and gives any maximum of the density on a bond between two like atoms of a non-metal or metalloid to those atoms.", "Electrons between the atoms, as in an electride, count as an atom's unless the density has a maximum there."], "values": {"mean_charges_e": {"La": 1.47, "Ni": -0.6, "Ge": -1.06}, "charges_of_unlike_sites_e": {"La1": 1.38, "La2": 1.51, "Ge1": -1.31, "Ge2": -0.94}, "mean_basin_volumes_Å3": {"La": 23.0, "Ni": 18.0, "Ge": 25.4}}, "structure": {"cell": {"a": 4.205, "b": 11.079, "c": 15.562}, "sites": [["La", "4c", 0, 0.0752, 0.25], ["La", "8f", 0, 0.358, 0.0936], ["Ni", "8f", 0, 0.3556, 0.6219], ["Ge", "4c", 0, 0.7816, 0.25], ["Ge", "8f", 0, 0.085, 0.054]], "relaxed_in": "r²SCAN", "starting_structure": "a guess, made by putting other elements into another crystal's structure, and relaxing or resizing it with learned potentials"}, "ground_state": {"method": "r²SCAN", "program": "our DFT code", "energy_above_hull_meV_per_atom": 16, "magnetic_order": "none"}, "run_times": {"this_property": ["Our DFT code, r²SCAN single point with Bader charges (16 atoms, 288 k-points): 30 s on 16 vCPUs (AMD EPYC)."]}}